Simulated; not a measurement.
{"material": "P2/c Lu₂WO₆(001) on R-3c LaAlO₃(11-20)", "family": "junctions of semiconductors and insulators", "design": {"substrate": "LaAlO3", "film": "Lu2WO6", "fit": 1}, "method": "One abrupt interface between two stoichiometric slabs in vacuum, at 0 K, with the film strained to the substrate. Indices are on the axes of each space group's standard setting. Each crystal was relaxed beforehand in r²SCAN+rVV10 in VASP. The learned potential PET-MAD ranked its faces and endings, and with D3 chose the arrangement, and but for magnetic metals and some other magnets set the film's thinning and inner displacements and each slab's far face, which DFT holds as they are. r²SCAN+rVV10 in our DFT code (PAW, 480 eV, dipole correction) relaxed up to 6 Å on each side of the interface, and the same atoms of each slab alone, for up to three pairs of endings. The values are those of the pair with the highest work of separation less the cost of its two cuts, which is the potential's less what the bare slabs gain in DFT. Band edges are those of the unstrained bulk crystals in HSE06, plus any spin–orbit shift from r²SCAN in VASP, lined up by the atoms' potentials in each slab's middle, and followed to the interface along any field there.", "check_against_measurements": {"summary": "The valence offsets were compared with published measurements on 103 pairs, whatever face was measured, and the conduction offsets on 40, many of them derived from measured gaps. They were 0.91 and 0.93 eV off (root mean square). Half of the valence offsets were within 0.38 eV, but 19 missed by over 1 eV, and the worst by 3.9 eV. Sorted afterwards, those with a face that is said to be made neutral by a partly filled plane, or with a warning of a field, did no better than predicting no change, and those with a gap of over 6 eV were about 1.2 eV off. The work and the dipole are unchecked. About a fifth of the library was added after this comparison: most of its magnets, ordered alloys and semimetals, every crystal of over 24 atoms, and those with Pr, Nd or a noble gas.", "properties": {"valence offset": {"bar": "missed, with a mean error in a change of 0.92 eV, against a bar of 0.35 and 1.76 for predicting no change", "least_change_taken_as_resolved": "0.95 eV"}, "conduction offset": {"bar": "missed, with a mean error in a change of 0.70 eV, against a bar of 0.35 and 1.42 for predicting no change", "least_change_taken_as_resolved": "0.95 eV"}}}, "known_limit": "Where our DFT code holds a lanthanide's 4f shell in the core, it uses pslibrary's PAW files with an added f projector. That projector was set by agreement with VASP, so a repeat in VASP isn't wholly independent.", "warnings": ["The 4f electrons of Lu are held in the core, as for a trivalent atom, by pslibrary's PAW files with an added f projector that was set by agreement with VASP.", "Only those faces of Lu₂WO₆ that have small cells were tried, so it may have one of lower energy.", "Nothing tests how far the two crystals would react in time, or whether this interface could be grown. Other faces, endings or oxygen contents can give very different values."], "caution": "Some of these results are doubtful; see the notes after them.", "substrate": {"formula": "LaAlO3", "space_group": "R-3c", "lattice_lengths_A": [5.35, 5.35, 13.066], "face": "(11-20)", "cells_in_the_ending": 1, "outer_planes_before_relaxing": "O₂, La₂Al₂O at 1.2 Å, O at 1.4 Å, O₄ at 2.6 Å (the cut goes through a plane of O₄, and leaves it partly filled, with O₂)", "on_the_relaxed_bare_face": "each element's outermost atom lies at a depth of 0.0 Å for O, 0.9 Å for La and 1.1 Å for Al", "hse06_gap_eV": 5.24, "r2scan_rvv10_gap_without_spin_orbit_coupling_eV": 4.34, "spin_orbit_coupling_included": true, "bare_ionisation_energy_eV": 7.54, "bare_electron_affinity_eV": 2.3}, "film": {"formula": "Lu2WO6", "space_group": "P2/c", "lattice_lengths_A": [7.454, 5.209, 11.105], "face": "(001)", "cells_in_the_ending": 1, "outer_planes_before_relaxing": "LuO₂, WO₂ at 0.6 Å, Lu₂O₂ at 2.0 Å, O₂ at 2.4 Å", "on_the_relaxed_bare_face": "each element's outermost atom lies at a depth of 0.0 Å for O, 0.2 Å for Lu and 0.7 Å for W", "note": "The lattice lengths are the unstrained crystal's, and the bare levels the strained film's.", "hse06_gap_eV": 4.74, "r2scan_rvv10_gap_without_spin_orbit_coupling_eV": 3.73, "spin_orbit_coupling_included": true, "bare_ionisation_energy_eV": 7.8, "bare_electron_affinity_eV": 3.06}, "fit": "1 cell of Lu₂WO₆(001) on 1 of LaAlO₃(11-20), with [010] along [1-10-1], in 40.4 Å² and 142 atoms; the film is strained by +2.5% and +1.4% in the plane and −1.3% along its normal", "values": {"valence_offset_eV": -0.78, "conduction_offset_eV": -1.28, "work_of_separation_J_per_m2": 2.17, "shortest_distance_across_A": 1.92, "interface_dipole_eV": -0.53, "alignment": "staggered (type II), with the lower conduction edge in Lu₂WO₆ and the higher valence edge in LaAlO₃"}, "standard_errors": {"work_of_separation_J_per_m2": 0.05, "valence_offset_eV": 0.24, "conduction_offset_eV": 0.24, "interface_dipole_eV": 0.3, "shortest_distance_across_A": 0.01}, "definitions": {"valence_offset_eV": "The film's valence edge less the substrate's.", "conduction_offset_eV": "The film's conduction edge less the substrate's.", "work_of_separation_J_per_m2": "The energy to part the interface into two relaxed slabs, with the film still strained.", "shortest_distance_across_A": "The shortest distance between an atom of the substrate and one of the film.", "interface_dipole_eV": "How far joining raises the film's levels against the substrate's, from where a common vacuum level puts them.", "standard_errors": "Rough allowances for tied endings, a field in a slab, charge in r²SCAN's bands or a semimetal's gap on the k-mesh. They aren't statistical, and leave out the method's own error."}, "search": ["the learned potential PET-MAD, with D3's dispersion, relaxed 64 placings of 6 pairs of endings, and has a work of separation of 2.25 J/m² for this one", "LaAlO₃ ends, before relaxing and in one cell of its face, in O₂, La₂Al₂O at 1.2 Å, O at 1.4 Å, O₄ at 2.6 Å (the cut goes through a plane of O₄, and leaves it partly filled, with O₂)", "Lu₂WO₆ ends, before relaxing and in one cell of its face, in LuO₂, WO₂ at 0.6 Å, Lu₂O₂ at 2.0 Å, O₂ at 2.4 Å"], "other_endings": ["in the same DFT with LaAlO₃ ending in O₂, La₂Al₂O at 1.4 Å, O at 1.6 Å, O₄ at 2.8 Å (the cut goes through a plane of O₄, and leaves it partly filled, with O₂), which ranks 0.01 J/m² behind: valence offset −0.77 eV, conduction offset −1.27 eV, dipole −0.61 eV and work of separation 2.27 J/m², with a bare ionisation energy of 7.64 eV for LaAlO₃ and W–O nearest across (its joined cell's furthest atom, of O, moved 1.60 Å; less sure, for a rearranged joined cell)", "in the same DFT with LaAlO₃ ending in O₂, La₂Al₂O at 1.4 Å, O at 1.6 Å, O₄ at 2.8 Å (the cut goes through a plane of O₄, and leaves it partly filled, with O₂), which ranks 0.05 J/m² behind: valence offset −0.30 eV, conduction offset −0.80 eV, dipole +0.06 eV and work of separation 2.28 J/m², with a bare ionisation energy of 7.44 eV for LaAlO₃ and W–O nearest across (its joined cell's furthest atom, of La, moved 0.62 Å)", "another pair of endings ties with the first, in this ranking or in the potential's alone, so its values could have come first"], "bonding": "shortest distance across 1.92 Å (W–O, the film's atom first); contacts within 1.17 times their covalent radii and 0.7 Å of both atoms' shortest: W–O 2.5 per nm² at 1.92 Å, O–Al 2.5 per nm² at 2.06 Å, Lu–O 2.5 per nm² at 2.10 Å, O–La 9.9 per nm² at 2.33–2.96 Å", "structure": {"cell_A": [[5.339, 0.0, 0.0], [-0.02, 7.558, 0.0], [0.0, 0.0, 53.76]], "symbols": "O O O La La Al Al O O O O O O La La Al Al O O O O O O La La Al Al O O O O O O La La Al Al O O O O O O La La Al Al O O O O O O La La Al Al O O O O O O La La Al Al O O O O O Lu O W O O O Lu Lu O O W O O Lu O O O O Lu O W O O O Lu Lu O O W O O Lu O O O O Lu O W O O O Lu Lu O O W O O Lu O O O O Lu O W O O O Lu Lu O O W O O Lu O O", "substrate_atoms": 70, "positions_from_the_learned_potential_A": [[1.66, 3.76, 7.11], [3.66, 0.02, 7.11], [-0.01, 5.67, 8.02], [2.65, 5.67, 8.04], [2.66, 1.89, 8.08], [5.11, 7.54, 8.2], [0.2, 3.8, 8.2], [-0.01, 1.89, 8.14], [3.89, 3.82, 9.21], [1.41, 7.51, 9.22], [4.13, 7.5, 9.71], [1.18, 3.83, 9.71], [2.67, 1.89, 10.7], [-0.0, 1.89, 10.8], [-0.01, 5.67, 10.82], [2.66, 3.77, 10.8], [2.67, 0.01, 10.8], [2.65, 5.67, 10.89], [1.22, 0.08, 12.02], [4.11, 3.7, 12.01], [1.46, 3.69, 12.28], [3.87, 0.09, 12.28], [5.32, 5.67, 13.33], [2.65, 5.67, 13.48], [2.66, 1.89, 13.48], [5.32, 7.56, 13.48], [5.33, 3.78, 13.48], [5.33, 1.89, 13.63], [3.92, 3.89, 14.74], [1.39, 7.45, 14.74], [4.06, 7.45, 14.89], [1.25, 3.89, 14.89], [2.66, 1.89, 16.0], [5.33, 1.89, 16.15], [5.32, 5.67, 16.15], [2.66, 3.78, 16.15], [2.65, 7.56, 16.15], [2.65, 5.67, 16.3], [1.26, 0.11, 17.42], [4.07, 3.67, 17.42], [1.4, 3.67, 17.57], [3.93, 0.11, 17.57], [5.32, 5.67, 18.68], [2.65, 5.67, 18.83], [2.66, 1.89, 18.83], [5.32, 7.56, 18.83], [5.33, 3.78, 18.83], [5.33, 1.89, 18.98], [3.95, 3.87, 20.12], [1.48, 7.53, 19.98], [4.12, 7.45, 20.3], [1.27, 3.8, 20.21], [2.8, 1.88, 21.46], [5.32, 1.97, 21.43], [-0.01, 5.63, 21.52], [2.65, 3.82, 21.53], [2.64, 7.5, 21.49], [2.53, 5.66, 21.48], [1.15, 0.16, 22.52], [3.97, 3.88, 22.87], [1.33, 3.6, 22.86], [3.75, 7.4, 23.12], [0.19, 5.68, 24.06], [2.67, 5.67, 24.72], [2.66, 1.89, 24.1], [0.09, 0.0, 23.91], [-0.01, 3.76, 24.12], [5.05, 1.85, 24.08], [4.3, 4.01, 25.68], [1.37, 0.17, 25.19], [0.35, 1.91, 46.48], [1.79, 5.79, 46.57], [3.87, 1.11, 46.33], [4.3, 6.43, 46.29], [3.21, 4.92, 45.92], [3.13, 3.29, 46.65], [2.23, 0.54, 44.86], [4.76, 4.41, 44.72], [0.91, 2.57, 44.62], [0.6, 6.47, 44.71], [4.71, 0.95, 44.3], [2.18, 4.73, 44.34], [3.21, 0.55, 43.09], [2.74, 2.33, 43.15], [4.34, 6.46, 43.02], [3.7, 4.34, 42.73], [1.71, 7.04, 42.68], [0.09, 3.01, 42.44], [3.8, 0.77, 41.34], [2.13, 4.28, 41.18], [0.21, 7.0, 41.06], [4.83, 4.91, 40.81], [0.64, 3.24, 40.69], [1.18, 1.5, 40.67], [1.73, 6.59, 39.55], [4.5, 2.86, 39.45], [2.93, 1.17, 39.25], [3.21, 4.95, 39.25], [4.49, 7.04, 39.05], [1.74, 3.31, 38.95], [0.64, 6.65, 37.81], [1.18, 0.84, 37.83], [4.83, 4.99, 37.69], [0.23, 2.9, 37.43], [2.13, 5.63, 37.32], [3.8, 1.57, 37.16], [0.07, 6.88, 36.04], [1.75, 2.83, 35.88], [3.65, 5.55, 35.77], [4.38, 3.46, 35.52], [3.24, 1.79, 35.39], [2.71, 0.05, 35.37], [2.14, 5.14, 34.25], [4.72, 1.41, 34.16], [0.94, 7.28, 33.95], [0.66, 3.5, 33.95], [4.71, 5.59, 33.75], [2.15, 1.86, 33.66], [3.23, 5.2, 32.51], [2.69, 6.94, 32.53], [4.37, 3.54, 32.4], [3.66, 1.45, 32.14], [1.74, 4.17, 32.02], [0.09, 0.12, 31.87], [3.78, 5.4, 30.75], [2.08, 1.47, 30.59], [0.21, 4.1, 30.43], [4.83, 2.04, 30.22], [0.66, 0.32, 30.13], [1.18, 6.12, 30.05], [1.55, 3.45, 28.52], [4.47, 7.49, 29.01], [2.86, 5.93, 28.5], [3.24, 2.01, 28.71], [4.29, 4.21, 28.42], [1.75, 0.42, 28.4], [0.27, 3.77, 27.06], [1.04, 5.51, 27.13], [4.93, 2.0, 27.23], [0.17, 7.5, 26.94], [1.4, 3.46, 25.55], [3.62, 6.63, 26.57]], "relaxed_positions_A": [[1.66, 3.76, 7.11], [3.66, 0.02, 7.11], [-0.01, 5.67, 8.02], [2.65, 5.67, 8.04], [2.66, 1.89, 8.08], [5.11, 7.54, 8.2], [0.2, 3.8, 8.2], [-0.01, 1.89, 8.14], [3.89, 3.82, 9.21], [1.41, 7.51, 9.22], [4.13, 7.5, 9.71], [1.18, 3.83, 9.71], [2.67, 1.89, 10.7], [-0.0, 1.89, 10.8], [-0.01, 5.67, 10.82], [2.66, 3.77, 10.8], [2.67, 0.01, 10.8], [2.65, 5.67, 10.89], [1.22, 0.08, 12.02], [4.11, 3.7, 12.01], [1.46, 3.69, 12.28], [3.87, 0.09, 12.28], [5.32, 5.67, 13.33], [2.65, 5.67, 13.48], [2.66, 1.89, 13.48], [5.32, 7.56, 13.48], [5.33, 3.78, 13.48], [5.33, 1.89, 13.63], [3.92, 3.89, 14.74], [1.39, 7.45, 14.74], [4.06, 7.45, 14.89], [1.25, 3.89, 14.89], [2.66, 1.89, 16.0], [5.33, 1.89, 16.15], [5.32, 5.67, 16.15], [2.66, 3.78, 16.15], [2.65, 7.56, 16.15], [2.65, 5.67, 16.3], [1.26, 0.11, 17.42], [4.07, 3.67, 17.42], [1.4, 3.67, 17.57], [3.93, 0.11, 17.57], [5.32, 5.67, 18.68], [2.65, 5.67, 18.83], [2.66, 1.89, 18.83], [5.32, 7.56, 18.83], [5.33, 3.78, 18.83], [5.33, 1.89, 18.98], [3.95, 3.88, 20.13], [1.47, 7.54, 20.0], [4.12, 7.44, 20.32], [1.27, 3.8, 20.23], [2.81, 1.88, 21.48], [5.32, 1.95, 21.43], [-0.01, 5.63, 21.53], [2.65, 3.83, 21.55], [2.64, 7.5, 21.5], [2.53, 5.66, 21.51], [1.16, 0.17, 22.55], [3.97, 3.88, 22.89], [1.33, 3.6, 22.89], [3.76, 7.39, 23.14], [0.2, 5.68, 24.08], [2.67, 5.67, 24.7], [2.66, 1.88, 24.11], [0.09, 0.0, 23.94], [-0.01, 3.76, 24.13], [5.05, 1.85, 24.1], [4.31, 4.01, 25.7], [1.36, 0.16, 25.23], [0.37, 1.91, 46.47], [1.81, 5.78, 46.55], [3.88, 1.1, 46.32], [4.32, 6.42, 46.28], [3.22, 4.91, 45.9], [3.14, 3.28, 46.63], [2.24, 0.54, 44.84], [4.78, 4.4, 44.71], [0.93, 2.56, 44.6], [0.62, 6.47, 44.7], [4.73, 0.94, 44.29], [2.2, 4.72, 44.32], [3.22, 0.54, 43.08], [2.76, 2.32, 43.13], [4.35, 6.45, 43.01], [3.72, 4.34, 42.71], [1.73, 7.03, 42.67], [0.1, 3.0, 42.42], [3.82, 0.77, 41.32], [2.15, 4.27, 41.16], [0.23, 7.0, 41.05], [4.85, 4.9, 40.8], [0.66, 3.24, 40.67], [1.2, 1.5, 40.65], [1.74, 6.58, 39.53], [4.52, 2.85, 39.44], [2.95, 1.16, 39.23], [3.23, 4.95, 39.24], [4.51, 7.03, 39.03], [1.75, 3.31, 38.93], [0.65, 6.64, 37.79], [1.2, 0.83, 37.81], [4.85, 4.99, 37.68], [0.24, 2.89, 37.42], [2.15, 5.62, 37.31], [3.82, 1.56, 37.14], [0.09, 6.87, 36.02], [1.77, 2.82, 35.86], [3.67, 5.54, 35.75], [4.4, 3.45, 35.5], [3.26, 1.79, 35.38], [2.73, 0.04, 35.36], [2.15, 5.13, 34.23], [4.74, 1.41, 34.14], [0.96, 7.27, 33.94], [0.68, 3.49, 33.94], [4.73, 5.58, 33.73], [2.17, 1.85, 33.64], [3.24, 5.19, 32.5], [2.71, 6.94, 32.52], [4.39, 3.53, 32.38], [3.68, 1.44, 32.12], [1.76, 4.16, 32.01], [0.11, 0.12, 31.85], [3.81, 5.4, 30.74], [2.12, 1.46, 30.61], [0.22, 4.09, 30.42], [4.84, 2.04, 30.23], [0.68, 0.32, 30.12], [1.19, 6.11, 30.04], [1.55, 3.44, 28.56], [4.47, 7.49, 29.02], [2.88, 5.93, 28.49], [3.26, 2.02, 28.74], [4.29, 4.21, 28.44], [1.76, 0.43, 28.41], [0.28, 3.76, 27.08], [1.05, 5.52, 27.17], [4.92, 2.0, 27.27], [0.17, 7.49, 26.97], [1.41, 3.45, 25.6], [3.64, 6.63, 26.58]], "largest_force_eV_per_A": 0.067}, "notes_on_the_results": {"warnings": ["LaAlO₃'s bare levels, and so the dipole, are those of its partly filled plane, and may be far from a real surface's. So may the line-up, where the crystals hardly bond.", "In the slab of Lu₂WO₆, the elements' potentials have shifted from the bulk's by amounts that differ by 0.25 eV, and their mean places its edges.", "The joined cell has rearranged, moving an atom of O in Lu₂WO₆ by 1.5 Å, and another search could end elsewhere."]}, "run_times": ["structure search with the learned potential PET-MAD and D3 (142 atoms): 539 s on 16 vCPUs (AMD EPYC).", "r²SCAN+rVV10 potentials and edges of a bulk crystal in our DFT code (10 atoms): 9 s on 16 vCPUs (Intel Xeon).", "HSE06 band edges of a bulk crystal in our DFT code (10 atoms): 6 s on 16 vCPUs (AMD EPYC).", "r²SCAN+rVV10 potentials and edges of a bulk crystal in our DFT code (36 atoms): 31 s on 16 vCPUs (AMD EPYC).", "HSE06 band edges of a bulk crystal in our DFT code (36 atoms): 98 s on 60 vCPUs (AMD EPYC).", "r²SCAN+rVV10 relaxation of a slab in our DFT code, 4 runs (72 to 142 atoms): 250 to 1,631 s each on 16 vCPUs (AMD EPYC, Intel Xeon).", "r²SCAN+rVV10 single point of a slab in our DFT code, 4 runs (72 to 142 atoms): 134 to 791 s each on 16 vCPUs (AMD EPYC, Intel Xeon).", "r²SCAN+rVV10 relaxation of a slab in our DFT code, 3 runs (70 atoms): 35 to 57 s each on 16 vCPUs (AMD EPYC).", "r²SCAN+rVV10 single point of a slab in our DFT code, 3 runs (70 atoms): 30 to 42 s each on 16 vCPUs (AMD EPYC)."]}